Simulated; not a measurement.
{"formula": "AcWN3", "space_group": "R3c", "property": "Bader charges", "method": {"name": "r²SCAN, with Bader's analysis of the density", "program": "our DFT code", "known_error": "In our tests on over 100 crystals, our DFT code's and VASP's mean charges of an element differed by 0.01 e in the median, and by about 0.3 e at most, in perchlorates, where our DFT code's match a calculation with all the electrons."}, "notes": ["A Bader charge is not an oxidation state: in a salt it's usually smaller, and in an alloy it also counts how the atoms share the space.", "Our own script averages the atoms' charges, and gives any maximum of the density on a bond between two like atoms of a non-metal or metalloid to those atoms.", "The values leave out spin–orbit coupling.", "The remaining notes are on the crystal's structure and ground state.", "The gap in r²SCAN is typically 20 to 30% too narrow, by our tests.", "With spin–orbit coupling a gap in r²SCAN is usually too narrow, so it needn't be nearer the real one than the gap without."], "caution": "The crystal's structure or ground state is in some doubt; see the notes after the results.", "values": {"mean_charges_e": {"Ac": 2.15, "W": 2.56, "N": -1.57}, "mean_basin_volumes_Å3": {"Ac": 20.2, "W": 9.7, "N": 12.7}}, "structure": {"cell": {"a": 5.755, "c": 14.215}, "sites": [["Ac", "6a", 0, 0, 0], ["W", "6a", 0, 0, 0.2453], ["N", "18b", -0.0008, 0.4827, 0.0171]], "relaxed_in": "r²SCAN", "starting_structure": "a guess, made by putting other elements into another crystal's structure, and relaxing or resizing it with learned potentials"}, "ground_state": {"method": "r²SCAN", "program": "our DFT code", "energy_above_hull_meV_per_atom": 0, "magnetic_order": "none"}, "notes_on_the_results": {"notes": ["The remaining notes are on the crystal's structure and ground state.", "Learned potentials relaxed some other structures of this formula and put them higher, and DFT didn't calculate them, so one may still be lower."]}, "run_times": {"this_property": ["Our DFT code, r²SCAN single point with Bader charges (10 atoms, 7×7×7 k-mesh): 26 s on 4 vCPUs (Intel Xeon)."]}}